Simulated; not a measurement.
{"formula": "YCrS3", "space_group": "Pnma", "property": "magnetic ground state among collinear orders", "method": {"name": "r²SCAN", "program": "dft", "known_error": "On insulators without a U in our tests, it told rightly whether a magnet has a net moment or is an antiferromagnet in 124 of 135, missed measured ordered moments by 0.4 μB on average, and gave an order to 9 of 22 that really have none. Its competing phases and elements may have used any of our builds. Put on one zero, their energies agreed within 0.13 meV per atom in nine of ten, but about one magnetic run in fifty ended in another state."}, "notes": ["The moments are spins alone, and a site's is that within a sphere whose radius is about 0.4 of its atom's shortest bond.", "A label such as S2 counts that element's sites, in the structure's order."], "caution": "Some of these results are doubtful; see the notes after them.", "structure": {"cell": {"a": 7.621, "b": 3.707, "c": 12.871}, "sites": [["Y", "4c", 0.0897, 0.25, 0.1717], ["Cr", "4c", 0.3443, 0.25, 0.9502], ["S", "4c", 0.1929, 0.25, 0.7891], ["S", "4c", 0.3416, 0.25, 0.5079], ["S", "4c", 0.4852, 0.25, 0.1132]], "relaxed_in": "r²SCAN", "starting_structure": "a guess, made by putting other elements into another crystal's structure, and relaxing or resizing it with learned potentials"}, "values": {"magnetic_order": "antiferromagnetic", "kind_of_order_is_decided_in_this_method": true, "net_moment_μB_per_formula_unit": 0.0, "site_moments_μB": {"Cr": [2.68, -2.68], "S2": [0.03, -0.03], "S3": [0.05, -0.05]}, "list_of_orders": [{"order": "the ground state's order (spins opposed in all of the Cr–Cr pairs at 3.27 Å and all at 6.41 Å)", "energy_meV_per_magnetic_atom": -51}, {"order": "spins opposed in all of the Cr–Cr pairs at 3.27 Å and none at 6.41 Å", "energy_meV_per_magnetic_atom": -44}, {"order": "spins opposed in half of the Cr–Cr pairs at 3.27 Å and none at 6.41 Å", "energy_meV_per_magnetic_atom": -0.9}, {"order": "parallel spins", "energy_meV_per_magnetic_atom": 0}]}, "ground_state": {"method": "r²SCAN", "program": "dft", "energy_above_hull_meV_per_atom": 32}, "notes_on_the_results": {"notes": ["By their coarse meshes of k-points, the list's energies can be several meV off.", "Spins are opposed in all of the Cr–Cr pairs at 3.27 Å and in none at 3.71 Å. The spins form alternating (011) layers, 1.4 to 2.1 Å apart.", "This is the lowest state found from 18 collinear starts. The list's distances and energies, per Cr, are from rougher runs with fewer k-points, on one structure close to the final one. With the two compared states relaxed and with the full k-points, this state lies 9.1 meV per Cr below parallel spins. The list leaves out further states, from +0.5 up.", "Without a U, the gap in r²SCAN of a compound with moments on an open d shell can be several times too narrow."]}}